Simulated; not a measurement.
{"reaction": "HfF4 + AlH3 → HfHF3 + AlH2F", "what": "Exchange of ligands in the gas: F on Hf changes places with H on the Al of AlH3.", "about": "One reaction of two uncharged molecules in the gas. The first is a precursor for atomic layer or chemical vapour deposition, a fragment of one or the product of its earlier exchanges, and the other a co-reactant, etchant, by-product or radical that it may meet. Such reactions run where doses overlap, and are only analogues of those on a surface. The reaction was listed by rule, so the same pair may react faster in another way, and its molecules may never have been made. Each is taken as a monomer, though some, such as BH3 and many of Al's, dimerise. Formulas show which atoms are joined, and no multiple bonds.", "method": {"program": "PySCF 2.15.1, in Gaussian basis sets with density fitting. Elements beyond Kr have scalar-relativistic core potentials, and lighter ones no relativity.", "search": "The learned potential OrbMol-v2 searched each molecule's shapes, conformers and spins. It sought the path from random guesses with the bonds half made, and by drawing the free molecules together, and followed each saddle down on both sides. Isomers of one complex are taken to interconvert freely.", "structures": "The lowest few forms of each molecule and the lowest path's saddles were relaxed in ωB97X-D3(BJ), in def2-TZVP with def2-SVP on C and H. So were that path's intermediates, and the reactants' complex and the deepest one where the potential binds them by over 34 kJ/mol, in one whole spin. That functional also gave the harmonic vibrations (by finite differences), the dipoles, the Mayer bond orders and the Hirshfeld charges, whose free atoms are spherical, spin-restricted Hartree–Fock ones.", "energies": "Single points on those structures in def2-TZVPD, with no counterpoise correction. ωB97M-V is the main method, and each molecule has the spin that is lowest in it. Open shells are unrestricted, and so is a singlet saddle, pair's complex or molecule with a partly filled d shell, where ωB97X-D3(BJ) finds that lower. Those states were tested for stability only in that functional, from which the others start. The d⁰ molecules of Cr, Ru and Os were tested too, unless a doubt says otherwise, but are taken as open shells only where all four functionals prefer that by 8 kJ/mol or more, since exact exchange favours it. Other singlet molecules are restricted and untested. r²SCAN has no exact exchange, and usually puts barriers too low. Spin–orbit coupling is left out, but for the levels of free O, OH and halogen atoms, which are from separate first-order PBE0 runs in our DFT code.", "CCSD(T)": "On restricted Hartree–Fock orbitals with a frozen core, in def2-TZVPP, plus MP2's change on going to def2-QZVPP. It isn't extrapolated to a complete basis. Transition metals' outer s and p shells, and the d shells of Ga to Br and In to I, are correlated in these valence bases with no counterpoise correction, which overbinds their saddles and complexes (by up to 26 kJ/mol, or 39%, in a few tests in MP2).", "thermal_terms": "Ideal gases at 1 bar, of rigid rotors with unscaled harmonic vibrations, each in one conformer. The entropy of modes under about 100 cm⁻¹ is damped by Grimme's formula. All the methods share these terms.", "rates": "Transition-state theory from the free reactants over each saddle, with Eckart's tunnelling. That is in series with their meeting, as hard spheres 5 Å across, and with the products' parting, by detailed balance with such a meeting (or for a single product, with its falling apart at kT/h). They're forward rates, in the limit of high pressure, with any complex in a steady state. An error of 10 kJ/mol changes one eightfold at 300 °C. The shared entropies' error can be tenfold too, and isn't in the spread."}, "known_errors": ["Against measurements on small molecules, ωB97M-V missed three of our five marks. Its reaction enthalpies are off by 7 kJ/mol on average (8%) in 27 cases with no transition metal, which passed, and by 20 (24%) in 14 with one, which missed. Its 16 rates of abstraction are off threefold on average, which passed. Its 12 other rates are off twentyfold, and their changes between like cases by 106%, which missed. The worst are its only two of transition metals: Ti(NMe2)4 with NH3 is ten million times too slow, for no known reason, and Fe(CO)4 with H2, which changes spin, 20,000 times too fast. Its 20 activation energies are off by 7 kJ/mol (42%), which missed. In that order CCSD(T), which lacks that Ti case, is off by 6%, 16%, elevenfold, eightfold and 21%. Four more cases have no calculated rate. Nearly all the rates are of silanes and germanes, and none is of Mo, W, Ru, Rh or Ir, nor of an exchange between centres, a silylation, an addition to an oxo or a transfer of O.", "In 47 random cases with a rate, most of them small, a separate search from other random starts gave one over ten times higher in 1 (2%), by 300,000 times, and over ten times lower in 2.", "DFT refines only the potential's lowest saddle for a stage, unless that fails. "], "molecules": {"HfF4": {"spin": "singlet", "reacting_bonds": ["Hf–F 1.90 Å, order 0.98"], "charges_e": ["Hf +1.07"], "dipole_D": 0.01, "symmetry_number": 12}, "AlH3": {"spin": "singlet", "reacting_bonds": ["Al–H 1.59 Å, order 0.95"], "charges_e": ["Al +0.49"], "dipole_D": 0.0, "symmetry_number": 6}, "HfHF3": {"spin": "singlet", "reacting_bonds": ["Hf–H 1.85 Å, order 0.97"], "charges_e": ["Hf +0.96"], "dipole_D": 0.04, "symmetry_number": 3}, "AlH2F": {"spin": "singlet", "reacting_bonds": ["Al–F 1.66 Å, order 1.08"], "charges_e": ["Al +0.61"], "dipole_D": 1.37, "symmetry_number": 2}}, "reaction_enthalpy_at_298_K_kJ_mol": {"ωB97M-V": 24.3, "PW6B95-D3(BJ)": 26.2, "PBE0-D3(BJ)": 28.7, "r²SCAN-D4": 30.8, "CCSD(T)": 25.0, "range": "6.5 kJ/mol, 24% of their mean size", "signs": "agree"}, "of_which_zero_point_kJ_mol": 2.7, "reaction_entropy_at_298_K_J_mol_K": 24.2, "ωB97M-V_reaction_free_energy_at_1_bar_kJ_mol": {"100 °C": 15.2, "200 °C": 12.8, "300 °C": 10.5, "400 °C": 8.1}, "paths": [{"whole_spin": "singlet", "tries": 64, "path": "The lowest found. A lower one may exist.", "stages": [{"no_barrier": "On the potential the free reactants can fall together into an intermediate with both the old and the new bonds with no barrier. ωB97X-D3(BJ) single points at 20 places on that approach, from +0 to -139 kJ/mol over those molecules in their lowest spins, show none over 4 kJ/mol, though one between two of them wouldn't show, and that functional and basis tend to bind more than ωB97M-V does."}, {"no_barrier": "On the potential the free products can fall together into an intermediate with both the old and the new bonds with no barrier. ωB97X-D3(BJ) single points at 22 places on that approach, from +0 to -169 kJ/mol over those molecules in their lowest spins, show none over 4 kJ/mol, though one between two of them wouldn't show, and that functional and basis tend to bind more than ωB97M-V does."}], "lowest_complexes_found": [{"what": "an intermediate with both the old and the new bonds", "enthalpy_over_the_free_reactants_at_298_K_kJ_mol": {"ωB97M-V": -109.5, "PW6B95-D3(BJ)": -111.7, "PBE0-D3(BJ)": -108.6, "r²SCAN-D4": -115.2, "range": "6.6 kJ/mol, 6% of their mean size", "signs": "agree"}, "entropy_at_298_K_J_mol_K": -127.6, "parting": ["Hf–F 2.09 Å, order 0.50", "Al–H 1.69 Å, order 0.53"], "forming": ["Hf–H 2.07 Å, order 0.41", "Al–F 1.84 Å, order 0.54"], "other_bonds_between_the_two": ["Hf–Al 3.03 Å, order 0.18"], "charge_on_the_first_reactants_atoms_e": 0.0}, {"what": "the products' complex", "enthalpy_over_the_free_reactants_at_298_K_kJ_mol": {"ωB97M-V": -121.0, "PW6B95-D3(BJ)": -117.5, "PBE0-D3(BJ)": -109.0, "r²SCAN-D4": -118.0, "range": "12.0 kJ/mol, 10% of their mean size", "signs": "agree"}, "entropy_at_298_K_J_mol_K": -130.6, "parting": ["Hf–F 2.14 Å, order 0.43", "Al–H 4.04 Å, order 0.00"], "forming": ["Hf–H 1.83 Å, order 0.99", "Al–F 1.81 Å, order 0.60"], "other_bonds_between_the_two": ["F–Al 1.83 Å, order 0.57"], "charge_on_the_first_reactants_atoms_e": -0.01}]}], "rates": {"no_saddle": "The methods enter only by the reaction's free energy, so their agreement says nothing of the rate's error.", "°C": [100, 200, 300, 400], "log10_rate_constant_cm3_per_molecule_and_s": {"ωB97M-V": [-11.6, -10.8, -10.4, -10.0], "PW6B95-D3(BJ)": [-11.9, -11.0, -10.5, -10.2], "PBE0-D3(BJ)": [-12.2, -11.3, -10.7, -10.3], "r²SCAN-D4": [-12.5, -11.5, -10.9, -10.5], "CCSD(T)": [-11.7, -10.9, -10.4, -10.1], "range": [0.9, 0.7, 0.5, 0.5]}, "ωB97M-V_log10_chance_per_collision": [-2.2, -1.5, -1.1, -0.8], "ωB97M-V_limited_at_300_°C_by": "the products' parting, so this is only a ceiling, and the need to line up can make the real rate far lower"}, "doubts": ["Some of these results are doubtful; see the notes after them."], "notes_on_the_results": {"doubts": ["At 100 °C and 1 bar a complex's free energy in ωB97M-V is 72 kJ/mol under both the free reactants' and the products'. So once collisions have cooled it the pair can be held there, and the products may come far more slowly than this rate, which counts only free reactants."]}, "run_times": ["search over shapes, conformers and spins, with the learned potential OrbMol-v2, 4 runs (4 to 5 atoms): 10 to 17 s each on 4 vCPUs (AMD EPYC, Intel Xeon).", "ωB97X-D3(BJ) relaxations and vibrations, and single points in four functionals, in PySCF (5 atoms): 80 s on 8 vCPUs (AMD EPYC).", "ωB97X-D3(BJ) relaxations and vibrations, and single points in four functionals, in PySCF, 3 runs (4 to 5 atoms): 15 to 70 s each on 4 vCPUs (AMD EPYC).", "search for a reaction's path, with the learned potential OrbMol-v2 (9 atoms): 183 s on 16 vCPUs (AMD EPYC).", "ωB97X-D3(BJ) single points along a path, in PySCF, 2 runs (9 atoms): 189 to 207 s each on 8 vCPUs (AMD EPYC, Intel Xeon).", "ωB97X-D3(BJ) relaxation of a complex, its vibrations, and single points in four functionals, in PySCF, 2 runs (9 atoms): 394 to 447 s each on 8 vCPUs (AMD EPYC, Intel Xeon).", "CCSD(T) in a triple-zeta basis, and MP2 in that and a quadruple-zeta one, in PySCF, 2 runs (5 atoms): 102 to 209 s each on 8 vCPUs (AMD EPYC).", "CCSD(T) in a triple-zeta basis, and MP2 in that and a quadruple-zeta one, in PySCF, 2 runs (4 atoms): 7 to 49 s each on 4 vCPUs (AMD EPYC)."]}